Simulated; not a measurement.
{"formula": "LaSbSe", "space_group": "P4/nmm", "property": "Bader charges", "method": {"name": "r²SCAN+rVV10, with Bader's analysis of the density", "program": "our DFT code", "known_error": "In our tests on over 100 crystals, our DFT code's and VASP's mean charges of an element differed by 0.01 e in the median, and by about 0.3 e at most, in perchlorates, where our DFT code's match a calculation with all the electrons."}, "notes": ["A Bader charge is not an oxidation state: in a salt it's usually smaller, and in an alloy it also counts how the atoms share the space.", "Our own script averages the atoms' charges, and gives any maximum of the density on a bond between two like atoms of a non-metal or metalloid to those atoms.", "Electrons between the atoms, as in an electride, count as an atom's unless the density has a maximum there.", "The values leave out spin–orbit coupling."], "values": {"mean_charges_e": {"La": 1.74, "Sb": -0.48, "Se": -1.25}, "mean_basin_volumes_Å3": {"La": 21.8, "Sb": 30.3, "Se": 31.6}}, "structure": {"origin_choice": 2, "cell": {"a": 4.251, "c": 9.255}, "sites": [["La", "2c", 0.25, 0.25, 0.2973], ["Sb", "2a", 0.75, 0.25, 0], ["Se", "2c", 0.25, 0.25, 0.6293]], "relaxed_in": "r²SCAN+rVV10", "starting_structure": "a guess, made by putting other elements into another crystal's structure, and relaxing or resizing it with learned potentials"}, "ground_state": {"method": "r²SCAN+rVV10", "program": "our DFT code", "energy_above_hull_meV_per_atom": 0, "magnetic_order": "none"}, "run_times": {"this_property": ["Our DFT code, r²SCAN+rVV10 single point with Bader charges (6 atoms, 216 k-points): 11 s on 4 vCPUs (AMD EPYC)."]}}